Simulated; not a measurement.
{"title": "F dissolved in NiSi₂, between its sites and at its vacancies", "series": ["F in silicides, at vacancies", "F in silicides, between the sites", "Light impurities in NiSi₂, at Ni vacancies", "Light impurities in NiSi₂, at Si vacancies", "Light impurities in NiSi₂, between the sites"], "method": "Plane-wave PAW DFT in VASP 6.6.1, in a neutral periodic cell of the ideal crystal, of fixed size, with no spin–orbit coupling. The supercells have no spin, though PBEsol tested the guest's main structures for a moment. The learned potentials PET-MAD-S 1.6 and PET-OMAD-S 1.0 proposed structures and shaped the optimiser's steps, and give none of the values. r²SCAN relaxed them with quicker settings: a coarse 2×2×2 k-mesh, a smearing of 0.2 eV, a cutoff of 400 eV, and softer PAW datasets, some with fewer semicore shells. Those also gave the guest's force constants, by central differences with the host held still. Its final energies are single points at 500 eV, with the recommended or harder datasets, on a 4×4×4 mesh in the coarse mesh's density (Harris's energy), extrapolated from a smearing of 0.1 eV to none. For those each structure was given any symmetry that it had within 0.1 Å, and stretched to those datasets' lattice, which was relaxed at 800 eV. r²SCAN+rVV10, PBEsol and RPBE gave single points at those structures on the coarse mesh, stretched to each one's own lattice (for r²SCAN+rVV10 only to first order, by the pressure), and take r²SCAN's correction for the mesh and its force constants. Each relaxed its own gases and elements.", "search": "Each potential relaxed the guest from starts all over the crystal and within 2.8 Å of each vacancy, and shook the lowest forms. Forms with a neighbour of another element in the vacancy, and the guest at that neighbour's site, were also sought. r²SCAN screened the unlike low ones by single points, and relaxed the likeliest. A lower form can be missed, and the guest meets no other defect or guest. Twenty random cases were searched again, harder and from another seed but with the same potentials. They gave no lower interstitial, and one trap that was 0.04 eV lower. ", "definitions": "A solution energy is that of putting one guest atom in the crystal, in the lowest form found, and is positive where that costs energy. It's static unless it has the zero-point energies, of the guest and the gas alone. At a vacancy the guest may take the empty site or lie beside it, and the removed atom joins its own pure element (face-centred cubic Ni; diamond-cubic Si), so those energies are lower in a crystal that is poor in that element, and the sites are not for one equilibrium. A binding energy is that gained when an interstitial guest meets a vacancy that is already there. A solubility is the guests per host atom in equilibrium with 1 bar of each named gas, for an ideal gas and guests that don't meet. Above about −2 it only says how far the guest's activity must fall for the solution to be dilute, and any compound that the guest forms with the host would cap it. Values at a temperature count the guest's own harmonic vibrations and its equivalent places, but not the host's vibrations, expansion, melting or changes of phase, which can be worth a decade or two. A relaxation volume is the defect's swelling of the crystal at a fixed shape: the rise in the cell's pressure times its volume, over the bulk modulus for an even scaling of the perfect crystal. A free crystal's can differ much where the crystal is anisotropic or its atoms shift under pressure, and a small one even in sign. The strain energy is roughly what the even swelling would release, and hasn't been taken off.", "known_errors": "We found no sound measurement for this sort of guest and host, so these values are unchecked. In tests, a still finer mesh moved solution and binding energies by up to 0.07 eV (6%) in eight cases, harder datasets at 600 eV by up to 0.04 eV (1%) in six, and a self-consistent density moved five solution energies by up to 0.03 eV (1%). Seventeen metals' vacancies were within 3% of a second program's. The fine mesh's own correction can be 0.6 eV (20 to 60%), so the other methods, which borrow it, aren't wholly independent. The cell's size wasn't tested. Relaxation volumes come from the coarse mesh, and were up to 12% off for five interstitials, and probably about 20% for copper's vacancy, though one doubtful test gave 50%.", "host": {"name": "NiSi₂", "structure": "fluorite", "space_group": "Fm-3m (225)", "r²SCAN lattice constants, Å": [5.385, 5.385, 5.385], "r²SCAN bulk modulus, under a uniform stretch with no relaxation, GPa": 159, "supercell": "192 sites, about 15 Å or more from their images", "formation energy, eV per atom": {"r²SCAN": -0.35, "r²SCAN+rVV10": -0.36, "PBEsol": -0.45, "RPBE": -0.31}, "r²SCAN mean Bader charges, e": {"Ni": -1.01, "Si": 0.51}}, "forms": {"as an interstitial": {"solution energy, eV": {"from F₂ gas": {"static": {"r²SCAN": -0.3, "r²SCAN+rVV10": -0.43, "PBEsol": -0.54, "RPBE": -0.04}, "with zero-point energies": {"r²SCAN": -0.29, "r²SCAN+rVV10": -0.42, "PBEsol": -0.54, "RPBE": -0.03}}, "from HF, leaving H₂": {"static": {"r²SCAN": 2.53, "r²SCAN+rVV10": 2.39, "PBEsol": 2.26, "RPBE": 2.65}, "with zero-point energies": {"r²SCAN": 2.45, "r²SCAN+rVV10": 2.32, "PBEsol": 2.18, "RPBE": 2.58}}}, "agreement": "r²SCAN, r²SCAN+rVV10, PBEsol and RPBE put the static solution energy from F₂ gas from -0.54 to -0.04 eV, a spread of 167% of r²SCAN's value.", "log₁₀ of the solubility in this form": {"under F₂": {"100 °C": {"r²SCAN": -0.4, "r²SCAN+rVV10": 1.3, "PBEsol": 2.9, "RPBE": -3.9}, "400 °C": {"r²SCAN": -2.1, "r²SCAN+rVV10": -1.1, "PBEsol": -0.3, "RPBE": -4.1}, "800 °C": {"r²SCAN": -2.8, "r²SCAN+rVV10": -2.2, "PBEsol": -1.7, "RPBE": -4.0}}, "under HF and H₂": {"100 °C": {"r²SCAN": -37.9, "r²SCAN+rVV10": -36.1, "PBEsol": -34.2, "RPBE": -39.7}, "400 °C": {"r²SCAN": -23.0, "r²SCAN+rVV10": -22.0, "PBEsol": -21.0, "RPBE": -24.0}, "800 °C": {"r²SCAN": -16.0, "r²SCAN+rVV10": -15.4, "PBEsol": -14.8, "RPBE": -16.7}}}, "r²SCAN's lowest form": {"form": "The guest lies 2.33 Å from the nearest site, which is one of Si.", "guest's nearest atoms' distances, Å": {"Si": [2.35, 2.35, 2.35, 2.35, 2.35, 2.35, 2.35, 2.35], "Ni": [2.75, 2.75, 2.75, 2.75, 2.75, 2.75]}, "guest's Bader charge, e": -0.91, "guest's Bader volume, Å³": 8.2, "quanta of the guest's vibrations, meV": [26, 26, 26], "relaxation volume, Å³": 5.7, "strain energy of the fixed cell, eV": 0.01, "atoms around the guest (x y z from it, Å)": "Si -1.36 -1.36 -1.36; Si -1.36 1.36 1.36; Si 1.36 -1.36 1.36; Si 1.36 1.36 1.36; Si 1.36 -1.36 -1.36; Si -1.36 1.36 -1.36; Si 1.36 1.36 -1.36; Si -1.36 -1.36 1.36; Ni -2.75 0.00 0.00; Ni 0.00 -2.75 0.00; Ni 0.00 0.00 2.75; Ni 0.00 0.00 -2.75; Ni 0.00 2.75 0.00; Ni 2.75 0.00 0.00"}}, "at the Ni vacancy": {"lone vacancy's formation energy, eV": {"r²SCAN": 2.5, "r²SCAN+rVV10": 2.49, "PBEsol": 2.39, "RPBE": 2.21}, "solution energy, with the making of the vacancy, eV": {"from F₂ gas": {"static": {"r²SCAN": 1.28, "r²SCAN+rVV10": 1.28, "PBEsol": 1.47, "RPBE": 1.36}, "with zero-point energies": {"r²SCAN": 1.3, "r²SCAN+rVV10": 1.3, "PBEsol": 1.5, "RPBE": 1.38}}, "from HF, leaving H₂": {"static": {"r²SCAN": 4.1, "r²SCAN+rVV10": 4.1, "PBEsol": 4.27, "RPBE": 4.05}, "with zero-point energies": {"r²SCAN": 4.04, "r²SCAN+rVV10": 4.04, "PBEsol": 4.22, "RPBE": 4.0}}}, "binding energy, eV": {"static": {"r²SCAN": 0.92, "r²SCAN+rVV10": 0.78, "PBEsol": 0.38, "RPBE": 0.81}, "with zero-point energies": {"r²SCAN": 0.9, "r²SCAN+rVV10": 0.77, "PBEsol": 0.36, "RPBE": 0.79}}, "agreement": "r²SCAN, r²SCAN+rVV10, PBEsol and RPBE put the static binding energy from 0.38 to 0.92 eV, a spread of 59% of r²SCAN's value.", "log₁₀ of the vacancies per host atom that would trap half of the guests": {"100 °C": {"r²SCAN": -13.8, "r²SCAN+rVV10": -11.9, "PBEsol": -6.5, "RPBE": -12.3}, "400 °C": {"r²SCAN": -8.3, "r²SCAN+rVV10": -7.3, "PBEsol": -4.2, "RPBE": -7.5}, "800 °C": {"r²SCAN": -5.7, "r²SCAN+rVV10": -5.1, "PBEsol": -3.2, "RPBE": -5.2}}, "in r²SCAN": {"form": "The guest lies 1.23 Å from the nearest site, which is one of Si. Site with no atom of its own within 0.7 Å: Si (1.2 Å from the guest). An atom of Si (1.9 Å from the guest) stands on a site of Ni.", "guest's nearest atoms' distances, Å": {"Si": [1.74, 1.87]}, "guest's Bader charge, e": -0.97, "guest's Bader volume, Å³": 10.7, "quanta of the guest's vibrations, meV": [23, 40, 52], "relaxation volume, Å³": 9.9, "strain energy of the fixed cell, eV": 0.02, "atoms around the guest (x y z from it, Å)": "Si -1.64 0.41 0.41; Si -0.03 -1.32 -1.32; Ni -0.21 1.73 1.73; Si 1.34 0.20 -2.58; Si 1.34 -2.58 0.20; Si -1.54 0.16 -2.56; Si -1.54 -2.56 0.16; Si 1.22 2.79 0.19; Si 1.22 0.19 2.79; Si -1.46 2.90 0.20; Si -1.46 0.20 2.90; Ni 2.62 -1.24 1.57; Ni 2.62 1.57 -1.24; Ni -2.82 1.51 -1.15; Ni -2.82 -1.15 1.51"}}, "at the Si vacancy": {"lone vacancy's formation energy, eV": {"r²SCAN+rVV10": 0.32, "PBEsol": 0.8, "RPBE": 0.68}, "solution energy, with the making of the vacancy, eV": {"from F₂ gas": {"static": {"r²SCAN": -1.25, "r²SCAN+rVV10": -1.24, "PBEsol": -0.65, "RPBE": -0.62}, "with zero-point energies": {"r²SCAN": -1.22, "r²SCAN+rVV10": -1.21, "PBEsol": -0.62, "RPBE": -0.59}}, "from HF, leaving H₂": {"static": {"r²SCAN": 1.58, "r²SCAN+rVV10": 1.58, "PBEsol": 2.15, "RPBE": 2.07}, "with zero-point energies": {"r²SCAN": 1.52, "r²SCAN+rVV10": 1.53, "PBEsol": 2.09, "RPBE": 2.03}}}, "binding energy, eV": {"static": {"r²SCAN": 1.2, "r²SCAN+rVV10": 1.14, "PBEsol": 0.92, "RPBE": 1.26}, "with zero-point energies": {"r²SCAN": 1.18, "r²SCAN+rVV10": 1.11, "PBEsol": 0.89, "RPBE": 1.24}}, "log₁₀ of the vacancies per host atom that would trap half of the guests": {"100 °C": {"r²SCAN": -17.2, "r²SCAN+rVV10": -16.4, "PBEsol": -13.4, "RPBE": -18.0}, "400 °C": {"r²SCAN": -10.0, "r²SCAN+rVV10": -9.6, "PBEsol": -7.9, "RPBE": -10.5}, "800 °C": {"r²SCAN": -6.7, "r²SCAN+rVV10": -6.4, "PBEsol": -5.4, "RPBE": -7.0}}, "in r²SCAN": {"form": "The guest lies 1.13 Å from the nearest site, which is one of Si. Site with no atom of its own within 0.7 Å: Si (1.1 Å from the guest).", "guest's nearest atoms' distances, Å": {"Si": [1.69], "Ni": [2.05]}, "guest's Bader charge, e": -0.9, "guest's Bader volume, Å³": 10.5, "quanta of the guest's vibrations, meV": [21, 41, 63], "relaxation volume, Å³": -0.1, "strain energy of the fixed cell, eV": 0.0, "atoms around the guest (x y z from it, Å)": "Si 0.26 -1.65 0.26; Ni -1.44 -0.21 -1.44; Ni 1.67 -0.29 1.67; Si 0.06 1.15 -2.63; Si -2.63 1.15 0.06; Si 2.76 1.12 0.13; Si 0.13 1.12 2.76; Si 0.04 -1.56 -2.62; Si -2.62 -1.56 0.04; Ni -1.31 2.47 1.48; Ni 1.48 2.47 -1.31; Si 2.82 -1.55 0.14; Si 0.14 -1.55 2.82; Ni 1.42 -2.87 -1.24; Ni -1.24 -2.87 1.42"}}}, "run_times": ["a perfect crystal, relaxed in r²SCAN in VASP, 4 runs (1 to 3 atoms): 63 to 167 s each on 32 vCPUs (AMD EPYC, Intel Xeon).", "a perfect crystal, relaxed in PBEsol in VASP, 3 runs (1 to 3 atoms): 35 to 43 s each on 32 vCPUs (AMD EPYC, Intel Xeon).", "a perfect crystal, relaxed in RPBE in VASP, 3 runs (1 to 3 atoms): 33 to 74 s each on 32 vCPUs (AMD EPYC, Intel Xeon).", "a perfect crystal, relaxed in r²SCAN+rVV10 in VASP, 3 runs (1 to 3 atoms): 77 to 194 s each on 32 vCPUs (AMD EPYC, Intel Xeon).", "a reference gas, relaxed in r²SCAN in VASP, with its vibrations, 3 runs (2 atoms): 197 to 355 s each on 16 vCPUs (AMD EPYC, Intel Xeon).", "a reference gas, relaxed in PBEsol in VASP, with its vibrations, 3 runs (2 atoms): 142 to 195 s each on 16 vCPUs (AMD EPYC, Intel Xeon).", "a reference gas, relaxed in RPBE in VASP, with its vibrations, 3 runs (2 atoms): 90 to 153 s each on 16 vCPUs (AMD EPYC).", "a reference gas, relaxed in r²SCAN+rVV10 in VASP, with its vibrations, 3 runs (2 atoms): 550 to 829 s each on 16 vCPUs (AMD EPYC).", "single points in r²SCAN and r²SCAN+rVV10 in VASP, with Bader charges by critic2, and r²SCAN's levels on the fine mesh, 7 runs (191 to 193 atoms): 6,162 to 26,269 s each on 32 vCPUs (AMD EPYC, Intel Xeon).", "a PBEsol single point in VASP, on the coarse mesh, 7 runs (191 to 193 atoms): 1,440 to 2,570 s each on 16 vCPUs (AMD EPYC, Intel Xeon).", "a RPBE single point in VASP, on the coarse mesh, 7 runs (191 to 193 atoms): 2,159 to 5,937 s each on 16 vCPUs (AMD EPYC, Intel Xeon).", "a search with a learned potential, with no result as it ran out of memory, 5 runs: 47 to 110 s each on 8 vCPUs (AMD EPYC, Intel Xeon).", "a search for forms and paths with the learned potential PET-MAD-S 1.6, which only proposes structures (193 atoms): 3,088 s on 32 vCPUs (AMD EPYC).", "a search for forms and paths with the learned potential PET-OMAD-S 1.0, which only proposes structures (193 atoms): 2,974 s on 8 vCPUs (AMD EPYC).", "the choice of the next runs, with any further paths from the learned potential PET-MAD-S 1.6, 6 runs: 2 to 3 s each on 4 vCPUs (AMD EPYC, Intel Xeon).", "a r²SCAN single point in VASP, to screen a proposed structure, 27 runs (191 to 193 atoms): 1,545 to 4,512 s each on 16 vCPUs (AMD EPYC, Intel Xeon).", "a r²SCAN relaxation in VASP, with the guest's force constants, 7 runs (192 to 193 atoms): 5,370 to 25,572 s each on 32 vCPUs (AMD EPYC, Intel Xeon).", "a r²SCAN search for a saddle in VASP, with the guest's force constants and a descent to its ends, 3 runs (193 atoms): 22,935 to 33,924 s each on 32 vCPUs (AMD EPYC).", "PBEsol single points in VASP, with and without spin, 4 runs (192 to 193 atoms): 3,319 to 6,372 s each on 16 vCPUs (AMD EPYC, Intel Xeon).", "a search with a learned potential, with no result as it ran out of memory, 2 runs: 79 to 99 s each on 4 vCPUs (AMD EPYC).", "a search for single sites' forms with the learned potential PET-MAD-S 1.6, which only proposes structures, 2 runs (191 atoms): 343 to 388 s each on 16 vCPUs (Intel Xeon).", "a search for single sites' forms with the learned potential PET-OMat-S 1.0, which only proposes structures, 2 runs (191 atoms): 324 to 372 s each on 4 vCPUs (AMD EPYC).", "a r²SCAN relaxation in VASP, 2 runs (191 atoms): 2,583 to 3,665 s each on 32 vCPUs (AMD EPYC, Intel Xeon).", "a search for the guest's forms at a vacancy with the learned potential PET-MAD-S 1.6, which only proposes structures, 4 runs (192 atoms): 416 to 1,234 s each on 32 vCPUs (AMD EPYC, Intel Xeon).", "a search for the guest's forms at a vacancy with the learned potential PET-OMAD-S 1.0, which only proposes structures, 2 runs (192 atoms): 466 to 550 s each on 8 vCPUs (AMD EPYC)."]}